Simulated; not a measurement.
{"property": "binding of a point defect to a dislocation", "host": "Pt", "host_structure": "fcc", "dislocation": "1/2⟨110⟩ edge dislocation", "burgers_vector": "1/2⟨110⟩, 2.77 Å long", "line": "⟨112⟩", "glide_plane": "{111}", "defect": "interstitial B", "series": ["Interstitials at the 1/2⟨110⟩ edge dislocation in Pt, by defect", "Interstitial B at the dislocations of Pt, by dislocation", "Interstitial B at the 1/2⟨110⟩ edge dislocation in fcc elements, by host"], "definition": "The defect's energy in the perfect crystal less that at its best place found at the core, each over the same cell without it, so that a positive value means attraction. The defect is defined by the atoms added and removed, and may take any shape.", "cell": "A periodic cell of 744 atoms, 9.6 Å long along the line, has two straight dislocations of opposite sign. Each lies 25 Å from the nearest other, and the cell was strained to cancel its mean normal stresses across the line, which leaves shear stresses of up to 0.5 GPa. Like dislocations repeat every 43 Å on a glide plane, which makes a split or spread core narrower than a lone one. One dislocation takes the defect.", "method": "Plane-wave PAW DFT in our DFT code, at 0 K, with no vibrations or spin–orbit coupling. Every run has a cutoff of 330 eV (the middle of its fade, and below the program's default for many elements), with our DFT code's larger frozen core for Pt, and Gaussian smearing of 0.25 eV. PBEsol relaxed the structures, at its own lattice. The values in r²SCAN and RPBE are single points on those, scaled to each one's own volume. Each supercell's energy follows our DFT code's search for lower electronic states, magnetic ones included. The reference is a perfect supercell of 288 atoms with the same length along the line. Forces are under 0.02 eV/Å, with the atoms over 11 Å across the line from the defect held, on a 1×1×2 k-mesh that is shifted by a quarter step. Half-shifted meshes of 2×2×7 and 3×3×7 in the two cells, run from the same moments with no new search, change PBEsol's binding by -0.03 eV, which is added to each method's value. They also decide between places within 0.08 eV.", "search": "At the core the learned potential PET-MAD made 72 relaxations, from unlike hollows and other places and from random leaps. DFT relaxed 4 structures: the lowest of those. The perfect crystal was searched likewise, with 1 in DFT.", "known_errors": "This kind of calculation narrowly missed its check against measurements. r²SCAN gave 9 of 13 bindings within a factor of 1.5 (median error 18%), while H in Al, N in Fe, O in Ta and Ag in Al were 36 to 70% too weak. Differences between like cases had 13 of 16 signs right, but a median error of 53%, where 50% was allowed. That covers only the hosts Al, Fe, Ni, Cu, Ag, Ta and W. In a test with embedded-atom potentials, this cell bound a vacancy 16% more strongly in Al and 26% more strongly in Cu than a cell over twice as wide. In 5 DFT repeats, a line at least half as long again changed the binding by 0.015 eV (3%) on average. In 11 random cases, a search twice as wide and from another seed changed none by over 0.03 eV (3%). On nine bindings in Al, Cu, Mo and W, eight of them in smaller cells, r²SCAN in VASP differed by 0.012 eV (2%) on average, and by at most 0.035 eV (9%). On 27 in Al, Nb and Ta it differed by 0.029 eV (4%) on average, and most for Fe, whose moments differed too: by 0.12 eV (14%) in Ta, and by 0.23 eV in Nb, where our DFT code found no binding. In 58 tests of r²SCAN, PBEsol and RPBE on small cells, these settings gave forces within 0.5% of those at 600 eV with the default cores.", "binding_energy_eV": {"PBEsol": 1.13, "r²SCAN": 1.19, "RPBE": 0.95}, "agreement": "All find attraction. They span 0.24 eV, or 22% of their mean size.", "by_place": {"about": "PBEsol's binding at each unlike place that it relaxed, on the relaxations' mesh, plus the finer meshes' change of the best place's binding. So the other rows can be 0.1 eV off.", "columns": ["x from the core's middle (Å)", "y", "the clean site's volume (% over the crystal's)", "nearest atoms", "binding (eV)"], "rows": [[-0.5, 1.2, 6.1, "5 Pt at 2.05–2.16 Å", 1.13], [2.4, 2.2, 5.5, "6 Pt at 2.07–2.32 Å", 0.99], [-0.5, 0.6, 3.6, "6 Pt at 2.05–2.25 Å", 0.87], [1.0, 4.3, 3.6, "6 Pt at 2.06–2.18 Å", 0.72]]}, "structures_in_PBEsol": {"about": "Of the main states. Atoms are given in Å from the guest, with z along the line, and at the core y normal to {111}. The crystal's nearest neighbours are 2.77 Å apart. An interstitial's clean site is the six nearest atoms of the clean cell. A Löwdin charge depends on its basis, and suits only a comparison of the two places.", "clean_core": {"atoms_unlike_the_crystal's_by_common_neighbour_analysis_in_4.80_ang_of_line": {"hcp": 6, "other": 8}}, "at_the_core": {"ang_from_the_core's_middle": 1.3, "side": "away from the extra half-plane (stretched)", "clean_site's_Voronoi_volume_percent_over_the_crystal's": 6.1, "nearest_atoms": "5 Pt at 2.05–2.16 Å", "host_atoms_that_moved_over_0.3_bonds": 0, "Lowdin_charge_e": -0.72, "moment_added_to_the_cell_muB": 0.0, "atoms": ["B 0.00 0.00 0.00", "Pt 1.88 0.14 -0.80", "Pt -1.87 0.16 -0.83", "Pt 0.02 0.17 2.09", "Pt 0.04 -2.08 0.51", "Pt 0.01 2.16 0.04", "Pt -0.03 0.14 -3.02", "Pt -1.25 -2.18 -1.89", "Pt 1.33 -2.19 -1.91", "Pt -2.56 -2.14 0.56", "Pt 2.65 -2.16 0.55", "Pt 3.26 0.18 1.65", "Pt -3.28 0.21 1.59", "Pt 1.58 2.25 -2.44", "Pt -1.60 2.28 2.41", "Pt -1.57 2.29 -2.45", "Pt 1.61 2.27 2.46", "Pt -1.26 -2.15 2.93", "Pt 1.35 -2.15 2.92", "Pt 3.09 2.35 0.00", "Pt -3.07 2.39 -0.04"]}, "in_the_perfect_crystal": {"nearest_atoms": "6 Pt at 2.07 Å", "host_atoms_that_moved_over_0.3_bonds": 0, "Lowdin_charge_e": -0.81, "moment_added_to_the_cell_muB": 0.0, "atoms": ["B 0.00 0.00 0.00", "Pt 0.00 -1.20 -1.68", "Pt 0.00 1.20 1.68", "Pt 1.46 -1.20 0.85", "Pt 1.46 1.20 -0.84", "Pt -1.46 1.20 -0.85", "Pt -1.46 -1.20 0.84", "Pt 0.00 1.14 -3.22", "Pt 0.00 -1.14 3.22", "Pt 2.80 -1.14 -1.61", "Pt -2.80 1.14 1.61", "Pt 2.80 1.15 1.61", "Pt -2.80 -1.15 -1.61", "Pt 0.00 -3.43 0.01", "Pt 0.00 3.43 -0.01"]}}, "run_times": ["PBEsol relaxation of the host alone in the dipole's cell, with a search for lower electronic states, in our DFT code (744 atoms): 290 s on one H100.", "a search of a defect's sites and shapes, with the learned potential PET-MAD, 2 runs (288 to 744 atoms): 457 to 621 s each on 16 vCPUs (AMD EPYC 9755).", "PBEsol relaxation of the defect in the dipole's cell, with a search for lower electronic states, in our DFT code, 4 runs (745 atoms): 236 to 252 s each on one H100.", "PBEsol single point of the host alone in the dipole's cell, on a finer mesh, in our DFT code (744 atoms): 273 s on one H100.", "PBEsol single point of the defect in the dipole's cell, on a finer mesh, in our DFT code (745 atoms): 168 s on one H100.", "r²SCAN single point of the defect in the dipole's cell, with a search for lower electronic states, in our DFT code (745 atoms): 394 s on one H100.", "r²SCAN single point of the host alone in the dipole's cell, with a search for lower electronic states, in our DFT code (744 atoms): 395 s on one H100.", "RPBE single point of the defect in the dipole's cell, with a search for lower electronic states, in our DFT code (745 atoms): 226 s on one H100.", "RPBE single point of the host alone in the dipole's cell, with a search for lower electronic states, in our DFT code (744 atoms): 213 s on one H100.", "PBEsol relaxation of the host alone in the perfect supercell, with a search for lower electronic states, in our DFT code (288 atoms): 32 s on one H100.", "PBEsol relaxation of the defect in the perfect supercell, with a search for lower electronic states, in our DFT code (289 atoms): 36 s on one H100.", "PBEsol single point of the host alone in the perfect supercell, on a finer mesh, in our DFT code (288 atoms): 36 s on one H100.", "PBEsol single point of the defect in the perfect supercell, on a finer mesh, in our DFT code (289 atoms): 31 s on one H100.", "r²SCAN single point of the defect in the perfect supercell, with a search for lower electronic states, in our DFT code (289 atoms): 55 s on one H100.", "r²SCAN single point of the host alone in the perfect supercell, with a search for lower electronic states, in our DFT code (288 atoms): 52 s on one H100.", "RPBE single point of the defect in the perfect supercell, with a search for lower electronic states, in our DFT code (289 atoms): 30 s on one H100.", "RPBE single point of the host alone in the perfect supercell, with a search for lower electronic states, in our DFT code (288 atoms): 32 s on one H100."]}